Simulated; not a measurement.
{"title": "Ordered monolayers of R–COOH (R = octyl) on bare monoclinic HfO₂(-111)", "method": "Plane-wave PAW DFT in VASP 6.6.1, at 0 K with no vibrations. rev-vdW-DF2 relaxed the structures, and r²SCAN+rVV10, optB88-vdW and BEEF-vdW are single points on those. The three vdW-DFs use VASP's recommended PAW datasets at 500 eV, and r²SCAN+rVV10 harder ones at 600 eV. The single points have real-space projectors, a dipole correction and on a metal a finer mesh of k-points than the relaxations. Smearing is Gaussian, of 0.15 eV on a metal and otherwise 0.03, and energies are extrapolated to none. At each density, rigid molecules with extended chains were packed from random starts, the learned potential PET-MAD-S with D3 relaxed and varied the best of those, and DFT relaxed the lowest few. The free molecule is the lowest of up to four conformers, with its chain extended. A second search on the potential began from the lowest arrangements of the heads and their protons that it had found with ethyl tails.", "known_errors": "This kind of calculation missed our marks against measured monolayers, each of which was compared at its measured density, or else at the one with the lowest energy per molecule. For 33 layers the change of work function was off by 0.5 to 0.6 eV (69 to 87%, by the functional), mostly too negative, which is about as poor as guessing one value. Only 8 of those were measured from a clean face, and there rev-vdW-DF2 was off by 0.4 eV (56%). The tilts of 22 were off by 23° (109%), mostly too large. The thicknesses of 13 were off by 18%, and the densities of 18 by 19%, both mostly too small. The energies are unchecked. A second, harder search of 55 random layers found a packing over 0.1 eV lower for 3 of them, by up to 0.3 eV (16%). It moved their changes of work function, which depend strongly on the packing, by about 0.14 eV (12%) on average, and by up to 1.6 eV. Finer k-points moved 16 layers' energies by at most 0.02 eV (0.3% on average). The layer is a perfect crystal with at most three molecules in its cell, on a flat face. So small a cell can space the heads unevenly, which overstates a layer's crowding. A real layer has disordered chains, domains and pinholes, and may rebuild the face, as thiolates do on Cu, Ag and Au by binding adatoms. The search started from the stated form of the head, with acidic protons free to move, so another form may be lower. No barrier to forming the layer, or to its falling apart, was calculated. The energies leave out the entropy that a gas loses on binding, and any solvent, so they don't by themselves say which density forms. ", "face": {"name": "bare monoclinic HfO₂(-111)", "made": "The slab was cut from the bulk crystal, with 3 trilayers, of which the lowest is held. Its back is bare and relaxed. It keeps the lattice constants of r²SCAN+rVV10, and was relaxed again in each layer's own cell."}, "molecule": {"formula": "C₉H₁₈O₂", "smiles": "OC(=O)CCCCCCCC", "R": "octyl"}, "equation": "R–COOH → RCOO* + H*", "notation": "* marks what is on the face, and a negative energy is downhill from the clean face and the gas. The H* is on one of the face's anions. A tilt is from the face's normal, and the thickness runs from the clean face's highest atom to each molecule's highest, both other than H, and is averaged over the cell's molecules. The change of work function is that of the vacuum level over the face, against that under the slab. It leaves out band bending.", "layers": [{"molecules_per_nm²": 4.58, "area_per_molecule_Å²": 21.8, "molecules_in_the_cell": 2, "k_points": "3×3", "energy_of_the_equation_per_molecule_eV": {"rev-vdW-DF2": -2.62, "r²SCAN+rVV10": -2.87, "optB88-vdW": -3.01, "BEEF-vdW": -2.01}, "energy_per_area_in_rev-vdW-DF2_eV_per_nm²": -12.0, "change_of_work_function_eV": {"rev-vdW-DF2": -1.55, "r²SCAN+rVV10": -1.54, "optB88-vdW": -1.54, "BEEF-vdW": -1.43}, "tilt_of_each_tail_degrees": [44, 43], "thickness_Å": 9.4, "gauche_bonds_within_the_cell's_tails": 0, "each_molecule's_bonds_to_the_face_Å": ["O–Hf 2.14, O–Hf 2.19", "O–Hf 2.22"], "packings_relaxed_with_the_potential": 476, "DFT's_other_packings_above_it_eV_per_molecule": [0.15, 0.2]}, {"molecules_per_nm²": 2.29, "area_per_molecule_Å²": 43.7, "molecules_in_the_cell": 1, "k_points": "3×3", "energy_of_the_equation_per_molecule_eV": {"rev-vdW-DF2": -3.15, "r²SCAN+rVV10": -3.52, "optB88-vdW": -3.54, "BEEF-vdW": -2.44}, "energy_per_area_in_rev-vdW-DF2_eV_per_nm²": -7.2, "change_of_work_function_eV": {"rev-vdW-DF2": -1.33, "r²SCAN+rVV10": -1.33, "optB88-vdW": -1.33, "BEEF-vdW": -1.26}, "tilt_of_each_tail_degrees": [79], "thickness_Å": 4.6, "gauche_bonds_within_the_cell's_tails": 0, "each_molecule's_bonds_to_the_face_Å": ["O–Hf 2.18, O–Hf 2.19"], "packings_relaxed_with_the_potential": 234, "DFT's_other_packings_above_it_eV_per_molecule": [0.14, 0.19]}], "between_the_densities": {"molecules_per_nm²_with_the_lowest_energy_per_molecule": {"rev-vdW-DF2": 2.29, "r²SCAN+rVV10": 2.29, "optB88-vdW": 2.29, "BEEF-vdW": 2.29}, "one_density_is_within_0.05_eV_of_the_lowest_in_every_method": true, "energy_of_each_added_molecule_eV": {"from 2.29 to 4.58 per nm²": {"rev-vdW-DF2": -2.1, "r²SCAN+rVV10": -2.2, "optB88-vdW": -2.5, "BEEF-vdW": -1.6}}, "note": "An added molecule's energy is a small difference between two layers, which magnifies their errors several times."}, "structure_of_one_layer": {"molecules_per_nm²": 4.58, "cell_Å": [[6.265, 3.678, 0.0], [-5.605, 3.678, 0.0], [0.0, 0.0, 42.0]], "atoms_Å": ["O -3.95 3.17 1.00 held", "O 4.99 4.09 1.45 held", "O -1.22 4.18 1.55 held", "Hf -2.43 2.31 1.90 held", "O 2.56 4.31 1.95 held", "Hf 3.79 2.56 2.16 held", "Hf 0.65 3.77 2.45 held", "O 1.77 1.99 2.14 held", "Hf -5.03 3.99 2.42 held", "O 0.22 5.78 2.94 held", "O -0.57 2.21 3.15 held", "O -3.36 3.06 3.49 held", "O 3.74 2.91 4.13", "O 1.03 3.86 4.50", "O 0.23 0.27 4.74", "Hf -0.12 5.71 5.06", "O -1.39 4.10 5.20", "Hf -0.28 2.26 5.29", "Hf -3.33 3.50 5.48", "O -2.21 1.68 5.58", "Hf 2.79 3.78 5.75", "O 1.78 1.83 6.01", "O 1.64 5.60 6.27", "O 4.46 2.85 6.63", "O -0.23 2.70 7.33", "O -2.98 3.63 7.66", "O 2.42 3.67 7.86", "Hf 1.46 1.72 8.12", "O -5.42 3.82 8.26", "Hf 1.97 5.68 8.42", "Hf 4.51 3.30 8.65", "O 0.02 5.08 8.70", "Hf -1.25 3.48 8.96", "O -2.29 1.59 9.08", "O -2.43 5.37 9.43", "O 0.49 2.51 9.78", "O 1.10 -1.18 10.49", "C 0.06 -0.88 11.19", "O -1.04 -0.45 10.71", "C 0.18 -1.07 12.68", "C 0.96 -2.33 13.03", "C 1.05 -2.56 14.53", "C 1.85 -3.81 14.90", "C 1.93 -4.04 16.41", "C 2.72 -5.28 16.81", "C 2.81 -5.48 18.32", "C 3.59 -6.74 18.70", "H 0.69 -0.17 13.08", "H -0.84 -1.07 13.10", "H 0.49 -3.20 12.54", "H 1.97 -2.27 12.59", "H 0.03 -2.64 14.96", "H 1.51 -1.68 15.02", "H 2.87 -3.74 14.48", "H 1.40 -4.70 14.41", "H 2.39 -3.15 16.89", "H 0.91 -4.10 16.83", "H 2.25 -6.17 16.35", "H 3.74 -5.23 16.38", "H 3.28 -4.60 18.78", "H 1.79 -5.53 18.74", "H 4.62 -6.70 18.31", "H 3.12 -7.64 18.28", "H 3.65 -6.87 19.79", "O -2.88 5.05 11.85", "C -2.08 4.08 12.08", "O -1.42 3.46 11.18", "C -1.89 3.69 13.54", "C -1.07 2.43 13.84", "C -0.98 2.20 15.36", "C -0.19 0.96 15.78", "C -0.12 0.79 17.30", "C 0.66 -0.46 17.75", "C 0.73 -0.62 19.27", "C 1.50 -1.87 19.71", "H -1.43 4.57 14.03", "H -2.89 3.61 13.99", "H -1.53 1.56 13.34", "H -0.05 2.53 13.42", "H -2.00 2.13 15.77", "H -0.53 3.10 15.83", "H 0.84 1.02 15.37", "H -0.64 0.06 15.33", "H 0.34 1.68 17.76", "H -1.14 0.74 17.71", "H 0.19 -1.36 17.30", "H 1.68 -0.42 17.33", "H 1.20 0.27 19.71", "H -0.29 -0.66 19.68", "H 2.54 -1.85 19.34", "H 1.03 -2.79 19.32", "H 1.54 -1.96 20.80", "H 0.48 2.28 10.73", "H -2.66 5.34 10.49"]}, "run_times": ["rev-vdW-DF2 relaxation of a molecule in VASP, with the learned potential PET-MAD-S choosing the steps, 2 runs (29 atoms): 282 to 550 s each on 32 vCPUs (AMD EPYC, Intel Xeon).", "single points of a molecule in VASP, in rev-vdW-DF2, optB88-vdW, BEEF-vdW (29 atoms): 417 s on 32 vCPUs (AMD EPYC).", "single points of a molecule in VASP, in r²SCAN+rVV10 (29 atoms): 352 s on 32 vCPUs (AMD EPYC).", "search over packings with the learned potential PET-MAD-S and D3, 6 runs (58 to 94 atoms): 567 to 1,423 s each on 32 vCPUs (AMD EPYC).", "rev-vdW-DF2 relaxation in VASP, with the learned potential PET-MAD-S choosing the steps, 6 runs (65 to 94 atoms): 983 to 3,400 s each on 32 vCPUs (AMD EPYC, Intel Xeon).", "rev-vdW-DF2 relaxation in VASP, with the learned potential PET-MAD-S choosing the steps, 3 runs (36 atoms): 1,187 to 1,802 s each on 16 vCPUs (AMD EPYC, Intel Xeon).", "single points in VASP, in rev-vdW-DF2, optB88-vdW, BEEF-vdW, 2 runs (65 to 94 atoms): 307 to 580 s each on 32 vCPUs (AMD EPYC, Intel Xeon).", "single points in VASP, in r²SCAN+rVV10, 3 runs (36 to 94 atoms): 738 to 1,981 s each on 32 vCPUs (AMD EPYC).", "single points in VASP, in rev-vdW-DF2, with spin, 2 runs (65 to 94 atoms): 553 to 601 s each on 32 vCPUs (AMD EPYC).", "single points in VASP, in rev-vdW-DF2, optB88-vdW, BEEF-vdW (36 atoms): 1,134 s on 16 vCPUs (AMD EPYC).", "search over packings with the learned potential PET-MAD-S and D3, 6 runs (47 to 65 atoms): 266 to 379 s each on 16 vCPUs (AMD EPYC, Intel Xeon)."]}